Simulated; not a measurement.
{"formula": "Eu6CrSi2S14", "space_group": "P3", "property": "Bader charges", "method": {"name": "r²SCAN, with Bader's analysis of the density", "program": "our DFT code", "known_error": "In our tests on over 100 crystals, our DFT code's and VASP's mean charges of an element differed by 0.01 e in the median, and by about 0.3 e at most, in perchlorates, where our DFT code's match a calculation with all the electrons."}, "notes": ["Sites are numbered by element in the order of the structure's list, and are given only where an element's atoms differ by 0.05 e or more.", "A Bader charge is not an oxidation state: in a salt it's usually smaller, and in an alloy it also counts how the atoms share the space.", "Our own script averages the atoms' charges, and gives any maximum of the density on a bond between two like atoms of a non-metal or metalloid to those atoms.", "Electrons between the atoms, as in an electride, count as an atom's unless the density has a maximum there.", "The remaining notes are on the crystal's structure and ground state.", "r²SCAN can make the volume of a compound of divalent Eu 5% too small.", "r²SCAN can give a metal moments that are too large, or that the real one lacks, and can choose the wrong order."], "caution": "The crystal's structure or ground state is in some doubt; see the notes after the results.", "structure": {"cell": {"a": 10.051, "c": 5.844}, "sites": [["Eu", "3d", 0.13, 0.3659, 0], ["Eu", "3d", 0.3612, 0.2298, 0.5], ["Cr", "1a", 0, 0, 0.7791], ["Si", "1b", "1/3", "2/3", 0.4213], ["Si", "1c", "2/3", "1/3", 0.9189], ["S", "1b", "1/3", "2/3", 0.7804], ["S", "1c", "2/3", "1/3", 0.2772], ["S", "3d", 0.0863, 0.2311, 0.5518], ["S", "3d", 0.1097, 0.5868, 0.2845], ["S", "3d", 0.2307, 0.1491, 0.0109], ["S", "3d", 0.5264, 0.1098, 0.7794]], "relaxed_in": "r²SCAN", "starting_structure": "a guess, made by putting other elements into another crystal's structure, and relaxing or resizing it with learned potentials"}, "values": {"mean_charges_e": {"Eu": 1.76, "Cr": 1.39, "Si": 2.73, "S": -1.24}, "charges_of_unlike_sites_e": {"S1": -1.38, "S2": -1.4, "S3": -1.11, "S4": -1.34, "S5": -1.09, "S6": -1.32}, "mean_basin_volumes_Å3": {"Eu": 18.1, "Cr": 9.7, "Si": 5.3, "S": 27.3}}, "ground_state": {"method": "r²SCAN", "program": "our DFT code", "energy_above_hull_meV_per_atom": 8, "magnetic_order": "ferromagnetic"}, "notes_on_the_results": {"notes": ["The remaining notes are on the crystal's structure and ground state.", "r²SCAN puts europium's filled 4f states too high, which often closes a gap, and then makes its magnetic order unreliable. In that functional the crystal's electrons nearly fill whole bands, so the real one may well be a semiconductor."]}, "run_times": {"this_property": ["Our DFT code, r²SCAN single point with Bader charges (23 atoms, 252 k-points, spin-polarised): 13 min on 16 vCPUs (Intel Xeon)."]}}